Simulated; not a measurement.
{"property": "local vibrational modes of a defect", "host": "wurtzite AlN", "formula": "AlN", "defect": "Si on a site of Al paired with Y on a site of Al", "symbol": "Si_Al–Y_Al", "charge": "+1", "space_group_of_the_host": "P6_3mc", "series": ["Local modes of Si on a site of Al paired with another defect, in wurtzite AlN", "Local modes of Si_Al–Y_Al in wurtzite AlN, by charge", "Local modes of Si_Al–Y_Al(+1) across hosts"], "method": "Every value is calculated by DFT, and not measured, in the plane-wave PAW program VASP 6.6.1, and is in the meta-GGA r²SCAN unless it's under another method's name. The cell has 72 sites, on the lattice of r²SCAN in our DFT code, with one mean-value k-point, a cutoff of 500 eV and the PAW files Al, N_GW_new, Si and Y_sv. Its charge has a uniform background, and its forces no correction for that. Each run began with a rough one in PBEsol, from neutral atoms, whose mismatch in charge can set off a BRMIX warning there. The form and spin that it starts from were the lowest at this charge in HSE06, in a search of many sites, shapes and spins in our DFT code, on an earlier build, in which this charge is stable for some Fermi levels. That leaves out states whose carrier spreads into the host's bands. Such a search misses a lower form in about 4% of cases. r²SCAN relaxed that start, and moved the light atom (Si#1) by ±0.02 Å along three axes. The other force constants began as the perfect supercell's in r²SCAN, with guessed springs for new bonds. Those that a local mode needs were then calculated, by further moves along it, until at least 95% of it lay along calculated moves. That analysis is by our own code. To compare methods, the screened hybrid HSE06 and the GGAs PBEsol and RPBE were each set to relax the defect in that cell, and to move one light atom there along its stiffest axis. All keep that one lattice. Each method's own would change its values. There is no dispersion term, spin–orbit coupling, temperature or zero-point expansion of the lattice.", "lab_check": "For modes of heavier atoms, r²SCAN passed a check against 45 measured lines in semiconductors, with none in an oxide. It found no mode for one. Its harmonic values of the rest were 2.0% off on average and 9% at worst, and its changes between defects in one host were 8% off, with the right sign in 269 of the 270 that were over 3%. HSE06 was about 2% off, and PBEsol and RPBE 3 to 4% too low. Over both H and heavier atoms, 45 isotope shifts were 4.6% off. Most of the measured lines were read in abstracts, reviews and tables, and no mode in a gap of the host's bands was among them.", "known_error": "In 95 defects in oxides, nitrides and other crystals with wide gaps, a cell of about twice this size changed local modes by 0.5% on average and 2.6% at most, but for one that relaxed otherwise. A 2×2×2 k-mesh changed those of about 120 defects by 0.2% on average and 3% at most. Harder PAW files at 950 eV changed 115 defects' modes by 0.5% on average and 7% at most. Moving every atom changed three defects' by at most 0.2%. A mode near a band's edge can count as local in one cell and not in another, and one can be missed if it's weakly localised, above all in a gap, or if it lies mostly on a displaced neighbour. Under 1,000 cm⁻¹ HSE06's values, which come from its forces, are now and then rough. ", "definitions": "A local mode here lies outside the perfect crystal's phonon bands (over 1% above their top, or in a gap and 2.5% clear of them), and has at least 30% of its kinetic energy on the light atoms and their neighbours. The defect's other atoms may have modes of their own, which are given apart, and only where they were calculated and lie over 2% above the bands. The point group is that of the atoms within about 3 Å of the defect, to 0.05 Å. Modes that it makes degenerate are given as one, at their mean, since the cell's shape and its k-points can split them, and can lower the point group too. Wavenumbers are harmonic unless they're called anharmonic, and are for each element's commonest isotope. Whether a mode shows in infrared absorption or Raman scattering isn't calculated. A light atom's force constants and own wavenumbers are with every other atom held, along its three principal axes, and aren't lines of a spectrum. Its quartiles are those of the wavenumbers among which its kinetic energy along that axis is shared once all atoms move. Inside the host's bands these are rough, since they rest mostly on the perfect crystal's force constants, and are no sharp lines. A small v is a vacancy.", "structure_in_r²SCAN": {"shape": "One Si lies on a 4-fold site of Al, with 4 N at 1.73 to 1.79 Å. One Y lies on a 4-fold site of Al, with 5 N at 2.15 to 2.90 Å. Those two atoms are 3.19 Å apart.", "point_group": "C1", "atoms_Å": {"Si#1": "0.000 0.000 0.000", "N#2": "0.175 1.595 -0.647", "N#3": "1.430 -0.869 -0.557", "N#4": "-1.506 -0.784 -0.553", "N#5": "-0.058 0.049 1.787", "Y#6": "-1.612 2.749 -0.080"}, "largest_force_left_eV/Å": 0.004}, "electrons_in_r²SCAN": {"net_spin_μB": 0, "least_gap_within_one_spin_at_the_k_point_eV": 5.45, "energies_of_other_net_spins_above_it_unrelaxed_eV": {"2 μB": 5.4}}, "top_of_the_host's_phonon_bands_in_r²SCAN": "898 cm⁻¹, from the force constants of a perfect cell of 160 sites. Those lack the long-range field of the longest longitudinal optical waves, which may lie higher, or in a gap. Without that field a gap among the optical bands can also close, and a mode in it then isn't listed.", "local_modes": "In r²SCAN none was found about Si#1, whose motion is shared among the host's own modes, or only weakly localised.", "light_atoms_in_r²SCAN": [{"atom": "Si#1", "neighbours_Å": {"N#2": 1.731, "N#3": 1.764, "N#4": 1.785, "N#5": 1.789}, "principal_axes": [{"axis": "0.11 -0.97 0.23", "force_constant_eV/Å²": 35.6, "own_wavenumber_cm⁻¹": 588, "quartiles_cm⁻¹": [360, 510, 770]}, {"axis": "0.94 0.03 -0.34", "force_constant_eV/Å²": 32.2, "own_wavenumber_cm⁻¹": 559, "quartiles_cm⁻¹": [340, 470, 720]}, {"axis": "0.32 0.25 0.91", "force_constant_eV/Å²": 28.8, "own_wavenumber_cm⁻¹": 529, "quartiles_cm⁻¹": [290, 440, 700]}]}], "own_wavenumber_of_Si#1_along_its_stiffest_axis": {"by_method_cm⁻¹": {"r²SCAN": 588, "HSE06": 593, "PBEsol": 577, "RPBE": 579}, "methods'_range_as_%_of_their_mean": 2.8}, "bonds_by_method_Å": {"mean from Si#1 to N#2, N#3, N#4 and N#5": {"r²SCAN": 1.767, "HSE06": 1.765, "PBEsol": 1.769, "RPBE": 1.77}}, "host_crystal": {"primitive_cell_Å": ["3.1071 0.0000 0.0000", "-1.5536 2.6908 0.0000", "0.0000 0.0000 4.9789"], "supercell_matrices": {"72 sites": [[-3, -1, -1], [3, 1, -1], [0, -3, 1]]}}, "run_times": ["r²SCAN relaxation, force constants and local modes, in VASP, in the small cell (72 atoms): 1,288 s on 16 vCPUs (Intel Xeon).", "HSE06 relaxation and displacements, in VASP, in the small cell (72 atoms): 462 s on 16 vCPUs (Intel Xeon).", "PBEsol relaxation and displacements, in VASP, in the small cell (72 atoms): 145 s on 16 vCPUs (AMD EPYC).", "RPBE relaxation and displacements, in VASP, in the small cell (72 atoms): 154 s on 16 vCPUs (Intel Xeon).", "r²SCAN single point at another spin, in VASP, in the small cell (72 atoms): 310 s on 16 vCPUs (AMD EPYC)."]}